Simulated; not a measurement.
{"subject": "Diffusion of Cu along the coincidence interface of Ru(0001) with bcc Ta(110)", "series": ["Solutes and the host's own atoms diffusing along the coincidence interface of Ru(0001) with bcc Ta(110), in which the moving element changes", "Diffusion of Cu along interfaces of Ru (hcp), in which the liner or cap changes"], "method": "Plane-wave PAW r²SCAN, at a cutoff of 450 eV, with no spin–orbit coupling, zero-point energy, tunnelling or entropy. The periodic cell has 124 sites and one defect, 8.1 Å from its images. Its size is fixed, as are the atoms at its second interface, 15.1 Å away through the Ru and 9.3 Å on the other side. The perfect crystal's cell has 96 sites, and meshes that are about as dense. A learned potential proposed the defect's forms and the hops between them, some of several atoms at once, from 4.5 Å into the Ru, where heights are negative, to 1.0 Å beyond the interface. The guest wasn't tried on the sites of the Ta or inside that, where it may lie lower. An optimiser of ours then relaxed on r²SCAN's forces the forms that might be lowest, and the forms and saddles of the lowest routes, aiming at 0.03 eV/Å, on 5 k-points and with a Gaussian smearing of 0.25 eV. Those runs had no spin. It passed by those of the host's hops that the potential, corrected by the case's DFT results, put about 0.3 eV or more under their route's top. Hops in which atoms pass from site to site in a ring round the cell were left out. Each relaxed hop was traced from end to end, in steps that move no atom by more than about 1 Å, so a short one may have no points but its ends and its top. No frequencies were calculated. Each energy is a single point on 31 k-points, with a search for lower electronic states, extrapolated from a smearing of 0.15 eV. There the program solves a few k-points and interpolates to the rest, and the search's trials take a coarser mesh. The other methods are such single points on r²SCAN's deciding structures, on 31 k-points, scaled to their own volume of Ru: PBEsol (360 eV, lengths × 0.9954) and RPBE (360 eV, lengths × 1.0116). Lengths, charges and moments are r²SCAN's. A route is a chain of hops that carries Cu on without end, at least partly along the named direction, and its migration barrier is its highest point over that defect's lowest form. A guest and its vacancy or extra atom travel together, within about half the cell's width, so routes on which they part are left out. Each activation energy counts from the lowest state in its own cell, so where the interface binds the mover it can have a higher one than the crystal and still carry more. An activation energy adds the cost of forming that defect from the lowest state of Cu in the same cell, with the host's atoms taken from or given to the perfect crystal.", "known_errors": "In random cases without a gap, a second search, twice as hard and on another potential, changed the easiest direction's value by 0.03 eV on average (2% of the mean value), and by over 0.1 eV in 4 of 32, and the other direction's by 0.02 eV on average (1% of the mean value), and by over 0.1 eV in 3 of 32. In tests, mostly of metals' grain boundaries, a new search in a cell of about twice the area changed the easiest direction's value by 0.15 eV on average (8% of the mean value), and by over 0.1 eV in 7 of 12, and the other direction's by 0.13 eV on average (6% of the mean value), and by over 0.1 eV in 3 of 11. One ordered boundary or interface at 0 K isn't a real one, which is more disordered and has many routes.", "lab_check": "This sort missed its lab check, of activation energies along wires' interfaces. Differences between liners or caps were off by 0.39 eV, or 128% of their measured size. Real liners and caps are often amorphous, and ours are crystals.", "clean_interface": {"method": "r²SCAN", "surface_cells_of_wire_and_partner": [6, 5], "angle_between_their_shortest_lattice_vectors_deg": 19.5, "wire_strain_percent": 0, "partner_principal_strains_percent": [0.2, -1.8], "wire_thickness_A": 15.1, "partner_thickness_A": 9.4, "wire_atoms_in_a_full_layer": 12, "wire_atoms_added_at_the_interface": 0, "wires_outer_layers": [{"atoms": 12, "spacing_from_the_partners_first_layer_A": 2.3}], "pairs_across_the_interface": {"Ru-Ta": {"shortest_A": 2.49, "within_3.79_A": {"pairs_per_nm2": 57.9, "mean_A": 3.06}}}, "work_of_separation_J_m2": 5.22, "work_of_parting_one_layer_within_the_wire_J_m2": 4.83, "found_by": "learned potentials' searches over translations and the number of the wire's atoms, with the lowest forms relaxed in r²SCAN. The orientation and termination were chosen, and the interface was kept sharp."}, "doubts": ["Some of these results are doubtful; see the notes after them."], "in_the_perfect_crystal": [{"defect": "Cu on a site", "searched": {"PET-MAD": {"starts": 5, "forms": 1}, "r²SCAN": {"forms": 1}}, "forms": [{"form": "A", "Cu": {"neighbours_A": {"Ru": [2.65, 2.65, 2.65, 2.65, 2.65, 2.65, 2.71, 2.71, 2.71, 2.71, 2.71, 2.71]}, "next_atom_beyond_those_A": 3.78, "Voronoi_volume_A3": 13.6, "from_the_nearest_Ru_site_A": 0.0, "Bader_charge_e": 0.07}, "over_the_lowest_form_eV": {"r²SCAN": 0.0}}], "lowest_form_over_the_lowest_state_of_Cu_here_eV": {"r²SCAN": 0.0, "PBEsol": 0.0, "RPBE": 0.0}}, {"defect": "Cu in place of Ru, with one Ru vacancy", "searched": {"PET-MAD": {"starts": 40, "forms": 9, "paths": 29}, "r²SCAN": {"forms": 6, "paths": 2, "further_tops_looked_at": 2}}, "forms": [{"form": "A", "Cu": {"neighbours_A": {"Ru": [2.62, 2.62, 2.65, 2.67, 2.67, 2.67, 2.67, 2.7, 2.7, 2.72, 2.72]}, "next_atom_beyond_those_A": 3.76, "Voronoi_volume_A3": 14.6, "from_the_nearest_Ru_site_A": 0.03, "Bader_charge_e": 0.06}, "emptiest_Ru_site_before_it_was_emptied": {"neighbours_A": {"Ru": [2.64, 2.64, 2.64, 2.64, 2.64, 2.64, 2.7, 2.7, 2.7, 2.7, 2.7, 2.7]}, "next_atom_beyond_those_A": 3.78, "Voronoi_volume_A3": 13.5}, "nearest_atom_to_that_site_now_A": 2.61, "Cu_to_that_A": 2.62, "over_the_lowest_form_eV": {"r²SCAN": 0.0}}, {"form": "B", "Cu": {"neighbours_A": {"Ru": [2.64, 2.64, 2.64, 2.64, 2.65, 2.65, 2.69, 2.7, 2.71, 2.72, 2.76]}, "next_atom_beyond_those_A": 3.75, "Voronoi_volume_A3": 14.6, "from_the_nearest_Ru_site_A": 0.02, "Bader_charge_e": 0.05}, "emptiest_Ru_site_before_it_was_emptied": {"neighbours_A": {"Ru": [2.64, 2.64, 2.64, 2.64, 2.64, 2.64, 2.7, 2.7, 2.7, 2.7, 2.7, 2.7]}, "next_atom_beyond_those_A": 3.78, "Voronoi_volume_A3": 13.5}, "nearest_atom_to_that_site_now_A": 2.61, "Cu_to_that_A": 2.69, "over_the_lowest_form_eV": {"r²SCAN": 0.03}}], "lowest_form_over_the_lowest_state_of_Cu_here_eV": {"r²SCAN": 2.62, "PBEsol": 2.83, "RPBE": 2.45}, "main_hops": [{"hop": 1, "between_forms": ["A", "A"], "atoms_that_move_A": [["Cu", 2.59]], "Cu_at_the_top": {"neighbours_A": {"Ru": [2.42, 2.42, 2.42, 2.42]}, "next_atom_beyond_those_A": 2.97, "Voronoi_volume_A3": 17.1, "Bader_charge_e": 0.15}, "top_over_its_two_ends_eV": {"r²SCAN": [1.29, 1.29]}, "top_over_the_lowest_form_eV": {"r²SCAN": 1.29}}, {"hop": 2, "between_forms": ["A", "B"], "atoms_that_move_A": [["Ru", 2.6]], "Ru_at_the_top": {"neighbours_A": {"Ru": [2.42, 2.45, 2.46], "Cu": [2.48]}, "next_atom_beyond_those_A": 2.92, "Voronoi_volume_A3": 17.2, "Bader_charge_e": 0.05}, "top_over_its_two_ends_eV": {"r²SCAN": [2.12, 2.09]}, "top_over_the_lowest_form_eV": {"r²SCAN": 2.12}}], "lowest_route_in_any_direction": {"hops_in_a_repeat": 6, "repeat_A": 4.26, "highest_hop": 2, "migration_barrier_eV": {"r²SCAN": 2.12, "PBEsol": 2.18, "RPBE": 1.98}}}, {"defect": "Cu as an interstitial, or on a site beside an interstitial Ru atom", "not_calculated": "The learned potential put this defect's forms, and any routes that it found, over 1 eV above another's."}], "at_the_interface": [{"defect": "Cu on a site", "searched": {"PET-MAD": {"starts": 28, "forms": 12}, "r²SCAN": {"forms": 7}}, "forms": [{"form": "A", "Cu": {"height_A": -1.28, "neighbours_A": {"Ta": [2.5], "Ru": [2.54, 2.56, 2.65, 2.66, 2.67, 2.71, 2.72, 2.73, 2.81]}, "next_atom_beyond_those_A": 3.35, "Voronoi_volume_A3": 14.4, "from_the_nearest_Ru_site_A": 0.16, "Bader_charge_e": -0.12}, "over_the_lowest_form_eV": {"r²SCAN": 0.0}}, {"form": "B", "Cu": {"height_A": -1.28, "neighbours_A": {"Ta": [2.51], "Ru": [2.53, 2.6, 2.62, 2.64, 2.68, 2.71, 2.71, 2.72, 2.79]}, "next_atom_beyond_those_A": 3.33, "Voronoi_volume_A3": 14.3, "from_the_nearest_Ru_site_A": 0.12, "Bader_charge_e": -0.12}, "over_the_lowest_form_eV": {"r²SCAN": 0.04}}, {"form": "C", "Cu": {"height_A": -1.18, "neighbours_A": {"Ru": [2.56, 2.6, 2.61, 2.66, 2.69, 2.69, 2.78, 2.82, 2.83], "Ta": [2.61, 2.96, 3.03]}, "next_atom_beyond_those_A": 3.68, "Voronoi_volume_A3": 14.2, "from_the_nearest_Ru_site_A": 0.06, "Bader_charge_e": -0.16}, "over_the_lowest_form_eV": {"r²SCAN": 0.05}}], "lowest_form_over_the_lowest_state_of_Cu_here_eV": {"r²SCAN": 0.0, "PBEsol": 0.0, "RPBE": 0.0}}, {"defect": "Cu in place of Ru, with one Ru vacancy", "searched": {"PET-MAD": {"starts": 284, "forms": 177, "paths": 785}, "r²SCAN": {"forms": 18, "paths": 14, "further_tops_looked_at": 32}}, "forms": [{"form": "A", "Cu": {"height_A": -1.09, "neighbours_A": {"Ru": [2.58, 2.68, 2.69, 2.72, 2.74, 2.77, 2.83, 3.03], "Ta": [2.7, 2.85, 2.86]}, "next_atom_beyond_those_A": 3.58, "Voronoi_volume_A3": 16.1, "from_the_nearest_Ru_site_A": 0.31, "Bader_charge_e": -0.17}, "emptiest_Ru_site_before_it_was_emptied": {"height_A": -1.16, "neighbours_A": {"Ta": [2.54, 3.03, 3.13], "Ru": [2.55, 2.64, 2.64, 2.65, 2.68, 2.68, 2.73, 2.8, 2.81]}, "next_atom_beyond_those_A": 3.72, "Voronoi_volume_A3": 14.2}, "nearest_atom_to_that_site_now_A": 2.13, "Cu_to_that_A": 2.25, "over_the_lowest_form_eV": {"r²SCAN": 0.0}}, {"form": "B", "Cu": {"height_A": -1.3, "neighbours_A": {"Ta": [2.48], "Ru": [2.52, 2.55, 2.63, 2.63, 2.64, 2.74, 2.76, 2.83]}, "next_atom_beyond_those_A": 3.21, "Voronoi_volume_A3": 15.3, "from_the_nearest_Ru_site_A": 0.21, "Bader_charge_e": -0.16}, "emptiest_Ru_site_before_it_was_emptied": {"height_A": -1.14, "neighbours_A": {"Ru": [2.62, 2.63, 2.65, 2.65, 2.65, 2.66, 2.68, 2.78, 2.83], "Ta": [2.66, 2.87, 3.11]}, "next_atom_beyond_those_A": 3.72, "Voronoi_volume_A3": 14.3}, "nearest_atom_to_that_site_now_A": 2.43, "Cu_to_that_A": 2.69, "over_the_lowest_form_eV": {"r²SCAN": 0.6}}, {"form": "C", "Cu": {"height_A": -1.16, "neighbours_A": {"Ru": [2.62, 2.64, 2.64, 2.67, 2.69, 2.7, 2.72, 2.75, 2.78], "Ta": [2.67, 2.79, 3.15]}, "next_atom_beyond_those_A": 3.68, "Voronoi_volume_A3": 14.3, "from_the_nearest_Ru_site_A": 0.06, "Bader_charge_e": -0.16}, "emptiest_Ru_site_before_it_was_emptied": {"height_A": -3.3, "neighbours_A": {"Ru": [2.62, 2.62, 2.63, 2.63, 2.65, 2.68, 2.68, 2.68, 2.69, 2.72, 2.72, 2.73]}, "next_atom_beyond_those_A": 3.72, "Voronoi_volume_A3": 13.5}, "nearest_atom_to_that_site_now_A": 2.37, "Cu_to_that_A": 3.8, "over_the_lowest_form_eV": {"r²SCAN": 0.67}}], "lowest_form_over_the_lowest_state_of_Cu_here_eV": {"r²SCAN": 1.83, "PBEsol": 1.96, "RPBE": 1.69}, "main_hops": [{"hop": 1, "between_forms": ["one that isn't listed", "one that isn't listed"], "atoms_that_move_A": [["Cu", 2.54]], "Cu_at_the_top": {"height_A": -2.19, "neighbours_A": {"Ru": [2.47, 2.47, 2.5, 2.51]}, "next_atom_beyond_those_A": 2.89, "Voronoi_volume_A3": 17.5, "Bader_charge_e": 0.11}, "top_over_the_lowest_form_eV": {"r²SCAN": 1.67}}, {"hop": 2, "between_forms": ["one that isn't listed", "one that isn't listed"], "atoms_that_move_A": [["Ru", 2.64], ["Cu", 2.48]], "Cu_at_the_top": {"height_A": -3.41, "neighbours_A": {"Ru": [2.42, 2.53, 2.53, 2.58, 2.62, 2.62, 2.64, 2.65, 2.71, 2.8, 2.85]}, "next_atom_beyond_those_A": 3.58, "Voronoi_volume_A3": 13.3, "Bader_charge_e": 0.02}, "top_over_the_lowest_form_eV": {"r²SCAN": 1.68}}, {"hop": 3, "between_forms": ["C", "B"], "atoms_that_move_A": [["Cu", 2.66], ["Ru", 2.34]], "Cu_at_the_top": {"height_A": -1.18, "neighbours_A": {"Ru": [2.59, 2.66, 2.68, 2.69, 2.7, 2.74, 2.75, 2.85, 3.01], "Ta": [2.63, 2.85]}, "next_atom_beyond_those_A": 3.28, "Voronoi_volume_A3": 15.0, "Bader_charge_e": -0.11}, "top_over_its_two_ends_eV": {"r²SCAN": [1.1, 1.17]}, "top_over_the_lowest_form_eV": {"r²SCAN": 1.77}}], "lowest_route_along_[2-1-10]": {"hops_in_a_repeat": 15, "repeat_A": {"[2-1-10]": 1.35, "[01-10]": 7.03}, "highest_hop": 3, "migration_barrier_eV": {"r²SCAN": 1.77, "PBEsol": 1.85, "RPBE": 1.63}}, "lowest_route_along_[01-10]": {"hops_in_a_repeat": 15, "repeat_A": {"[2-1-10]": 1.35, "[01-10]": 7.03}, "highest_hop": 3, "migration_barrier_eV": {"r²SCAN": 1.77, "PBEsol": 1.85, "RPBE": 1.63}}}, {"defect": "Cu as an interstitial, or on a site beside an interstitial Ru atom", "searched": {"PET-MAD": {"starts": 191, "forms": 61, "paths": 558}, "r²SCAN": {"forms": 14, "paths": 7, "further_tops_looked_at": 22}}, "forms": [{"form": "A", "Cu": {"height_A": -1.17, "neighbours_A": {"Ru": [2.63, 2.63, 2.64, 2.67, 2.67, 2.69, 2.7, 2.74, 2.79, 2.81], "Ta": [2.77, 2.93]}, "next_atom_beyond_those_A": 3.72, "Voronoi_volume_A3": 14.2, "from_the_nearest_Ru_site_A": 0.09, "Bader_charge_e": -0.07}, "Ru_atom_farthest_off_a_site": {"height_A": 1.13, "neighbours_A": {"Ta": [2.37, 2.39, 2.54, 2.72, 2.87, 2.88], "Cu": [2.67], "Ru": [2.82]}, "next_atom_beyond_those_A": 2.99, "Voronoi_volume_A3": 15.0, "from_the_nearest_Ru_site_A": 2.61}, "Cu_to_that_A": 2.67, "host_atoms_well_off_their_sites": 2, "over_the_lowest_form_eV": {"r²SCAN": 0.0}}, {"form": "B", "Cu": {"height_A": -1.18, "neighbours_A": {"Ru": [2.62, 2.63, 2.67, 2.67, 2.67, 2.68, 2.7, 2.75, 2.78, 3.1], "Ta": [2.68, 2.81, 3.31]}, "next_atom_beyond_those_A": 3.7, "Voronoi_volume_A3": 14.2, "from_the_nearest_Ru_site_A": 0.05, "Bader_charge_e": -0.09}, "Ru_atom_farthest_off_a_site": {"height_A": 1.27, "neighbours_A": {"Ta": [2.38, 2.38, 2.54, 2.64, 2.79, 2.84], "Ru": [2.78, 2.91]}, "next_atom_beyond_those_A": 3.1, "Voronoi_volume_A3": 15.1, "from_the_nearest_Ru_site_A": 2.72}, "Cu_to_that_A": 3.1, "host_atoms_well_off_their_sites": 2, "over_the_lowest_form_eV": {"r²SCAN": 0.06}}, {"form": "C", "Cu": {"height_A": -1.24, "neighbours_A": {"Ta": [2.58, 3.03, 3.2], "Ru": [2.58, 2.61, 2.62, 2.65, 2.69, 2.74, 2.74, 2.75, 2.77]}, "next_atom_beyond_those_A": 3.62, "Voronoi_volume_A3": 14.4, "from_the_nearest_Ru_site_A": 0.08, "Bader_charge_e": -0.12}, "Ru_atom_farthest_off_a_site": {"height_A": 1.14, "neighbours_A": {"Ta": [2.37, 2.38, 2.52, 2.7, 2.9, 2.91], "Ru": [2.72, 2.82, 2.95]}, "next_atom_beyond_those_A": 3.12, "Voronoi_volume_A3": 15.0, "from_the_nearest_Ru_site_A": 2.65}, "Cu_to_that_A": 3.62, "host_atoms_well_off_their_sites": 2, "over_the_lowest_form_eV": {"r²SCAN": 0.08}}, {"form": "D", "Cu": {"height_A": 0.88, "neighbours_A": {"Ta": [2.29, 2.34, 2.43, 2.77], "Ru": [2.58, 2.6, 2.65]}, "next_atom_beyond_those_A": 2.95, "Voronoi_volume_A3": 14.0, "from_the_nearest_Ru_site_A": 2.48, "Bader_charge_e": -0.73}, "host_atoms_well_off_their_sites": 1, "over_the_lowest_form_eV": {"r²SCAN": 0.13}}, {"form": "E", "Cu": {"height_A": 0.49, "neighbours_A": {"Ta": [2.28, 2.32, 2.41, 2.52], "Ru": [2.32, 2.39, 2.58]}, "next_atom_beyond_those_A": 2.91, "Voronoi_volume_A3": 12.3, "from_the_nearest_Ru_site_A": 1.98, "Bader_charge_e": -0.82}, "host_atoms_well_off_their_sites": 1, "over_the_lowest_form_eV": {"r²SCAN": 0.16}}, {"form": "F", "Cu": {"height_A": 0.46, "neighbours_A": {"Ta": [2.29, 2.3, 2.45, 2.51, 2.95], "Ru": [2.3, 2.38, 2.76, 2.88]}, "next_atom_beyond_those_A": 3.73, "Voronoi_volume_A3": 12.3, "from_the_nearest_Ru_site_A": 1.89, "Bader_charge_e": -0.8}, "over_the_lowest_form_eV": {"r²SCAN": 0.32}}, {"form": "G", "Cu": {"height_A": 0.99, "neighbours_A": {"Ta": [2.33, 2.37, 2.49, 2.79, 2.85], "Ru": [2.6, 2.64, 2.84]}, "next_atom_beyond_those_A": 2.97, "Voronoi_volume_A3": 14.4, "from_the_nearest_Ru_site_A": 2.52, "Bader_charge_e": -0.72}, "host_atoms_well_off_their_sites": 2, "over_the_lowest_form_eV": {"r²SCAN": 0.33}}], "lowest_form_over_the_lowest_state_of_Cu_here_eV": {"r²SCAN": 2.68, "PBEsol": 2.71, "RPBE": 2.57}, "main_hops": [{"hop": 1, "between_forms": ["G", "E"], "atoms_that_move_A": [["Cu", 3.57], ["Ta", 1.31]], "Cu_at_the_top": {"height_A": 0.98, "neighbours_A": {"Ta": [2.25, 2.3]}, "next_atom_beyond_those_A": 2.55, "Voronoi_volume_A3": 14.5, "Bader_charge_e": -0.73}, "top_over_its_two_ends_eV": {"r²SCAN": [0.81, 0.98]}, "top_over_the_lowest_form_eV": {"r²SCAN": 1.14}}, {"hop": 2, "between_forms": ["one that isn't listed", "F"], "atoms_that_move_A": [["Cu", 3.32], ["Ta", 0.93]], "Cu_at_the_top": {"height_A": 1.0, "neighbours_A": {"Ta": [2.26, 2.3]}, "next_atom_beyond_those_A": 2.57, "Voronoi_volume_A3": 14.5, "Bader_charge_e": -0.73}, "top_over_the_lowest_form_eV": {"r²SCAN": 1.14}}, {"hop": 3, "between_forms": ["F", "D"], "atoms_that_move_A": [["Cu", 3.92], ["Ta", 1.02], ["Ta", 0.9], ["Ta", 0.82]], "Cu_at_the_top": {"height_A": 2.02, "neighbours_A": {"Ta": [2.22, 2.26, 2.44, 2.48, 2.67, 2.79]}, "next_atom_beyond_those_A": 3.14, "Voronoi_volume_A3": 14.4, "Bader_charge_e": -1.18}, "top_over_its_two_ends_eV": {"r²SCAN": [0.85, 1.04]}, "top_over_the_lowest_form_eV": {"r²SCAN": 1.17}}], "lowest_route_along_[2-1-10]": {"hops_in_a_repeat": 4, "repeat_A": {"[2-1-10]": 5.41, "[01-10]": 0.0}, "highest_hop": 1, "migration_barrier_eV": {"r²SCAN": 1.14, "PBEsol": 0.96, "RPBE": 1.11}}, "lowest_route_along_[01-10]": {"hops_in_a_repeat": 3, "repeat_A": {"[2-1-10]": 4.06, "[01-10]": 7.03}, "highest_hop": 3, "migration_barrier_eV": {"r²SCAN": 1.17, "PBEsol": 1.22, "RPBE": 1.15}}}], "result": {"in the perfect crystal": {"carried_in_r²SCAN_by": "Cu in place of Ru, with one Ru vacancy", "activation_energy_eV": {"r²SCAN": 4.74, "PBEsol": 5.02, "RPBE": 4.43}}, "along [2-1-10]": {"carried_in_r²SCAN_by": "Cu in place of Ru, with one Ru vacancy", "activation_energy_eV": {"r²SCAN": 3.59, "PBEsol": 3.67, "RPBE": 3.32}}, "along [01-10]": {"carried_in_r²SCAN_by": "Cu in place of Ru, with one Ru vacancy", "activation_energy_eV": {"r²SCAN": 3.59, "PBEsol": 3.82, "RPBE": 3.32}}, "easiest_top_over_the_lowest_state_in_the_perfect_crystal_eV": {"r²SCAN": 3.08, "PBEsol": 3.14, "RPBE": 2.85}, "easiest_direction_less_the_perfect_crystal_eV": {"r²SCAN": -1.15, "PBEsol": -1.35, "RPBE": -1.12}, "with_the_segregation_energy_counted": {"about": "That difference plus the segregation energy is the change in the activation energy of the flux of Cu, while it's dilute and in equilibrium with the perfect crystal. A strongly bound one soon fills its sites, and then gains less.", "easiest_direction_less_the_perfect_crystal_eV": {"r²SCAN": -1.66, "PBEsol": -1.88, "RPBE": -1.59}, "agreement": "The methods agree on the sign. In r²SCAN, PBEsol and RPBE that flux has a lower activation energy along the interface. They span 0.29 eV, or 15% of the largest."}, "log10_rates": {"about": "The common logarithm of (kT/h) exp(−E/kT), per second, with that activation energy as E. The prefactor is assumed, and entropies and correlation are left out, so it may be off by a few powers of ten.", "at_100_C": {"easiest direction": {"r²SCAN": -35.6, "PBEsol": -36.7, "RPBE": -31.9, "spread": 4.8}, "perfect crystal": {"r²SCAN": -51.1, "PBEsol": -54.9, "RPBE": -46.9, "spread": 8.0}}, "at_400_C": {"easiest direction": {"r²SCAN": -13.7, "PBEsol": -14.3, "RPBE": -11.7, "spread": 2.6}, "perfect crystal": {"r²SCAN": -22.3, "PBEsol": -24.4, "RPBE": -20.0, "spread": 4.4}}}}, "structures": {"of": "Cu in place of Ru, with one Ru vacancy, at the interface, relaxed in r²SCAN", "cell_A": [[-4.0563, 7.0257, 0.0], [-6.7605, -7.0257, 0.0], [-0.5443, -0.341, 24.4468]], "interface_at_z_A": 12.22, "symbols": "Ta Ta Ta Ta Ta Ta Ta Ta Ta Ta Ru Ru Ru Ru Ru Ru Ru Ru Ru Ru Ru Ru Ta Ta Ta Ta Ta Ta Ta Ta Ta Ta Ta Ta Ta Ta Ta Ta Ta Ta Ta Ta Ta Ta Ta Ta Ta Ta Ta Ta Ta Ta Ru Ru Ru Ru Ru Ru Ru Ru Ru Ru Ru Ru Ru Ru Ru Ru Ru Ru Ru Ru Ru Ru Ru Ru Ru Ru Ru Ru Ru Ru Ru Ru Ru Ru Ru Ru Ru Ru Ru Ru Ru Ru Ru Ru Ru Ru Ru Ru Ru Ru Ru Ru Ru Ru Ru Ru Ru Ru Ru Ru Ru Ru Ru Ru Ru Ru Ru Ru Ru Ru Cu", "lowest_form_A": [[0.28, 4.83, 20.45], [-2.08, 3.42, 20.44], [-4.49, 1.96, 20.4], [-1.67, 0.65, 20.43], [-2.71, 6.16, 20.43], [5.69, 4.83, 20.45], [3.33, 3.42, 20.44], [0.92, 1.96, 20.4], [3.74, 0.65, 20.43], [2.7, 6.16, 20.43], [-5.34, 2.44, 22.7], [-1.22, 4.78, 22.73], [-3.85, 0.14, 22.74], [-3.85, 4.68, 22.71], [-1.08, -0.02, 22.76], [-2.58, 2.34, 22.74], [0.06, 2.44, 22.7], [4.19, 4.78, 22.73], [1.56, 0.14, 22.74], [1.56, 4.68, 22.71], [4.32, -0.02, 22.76], [2.82, 2.34, 22.74], [-5.61, -0.33, 13.34], [-1.37, 5.35, 13.39], [-3.77, 3.96, 13.33], [-0.71, 2.56, 13.36], [-3.18, 1.26, 13.38], [-2.77, 6.11, 15.7], [0.22, 4.7, 15.72], [-2.21, 3.31, 15.72], [-4.68, 1.91, 15.72], [-1.67, 0.51, 15.73], [-1.23, 5.44, 18.05], [-3.68, 4.07, 18.07], [-0.66, 2.64, 18.03], [-3.12, 1.25, 18.07], [-5.58, -0.16, 18.05], [-0.24, -0.31, 13.36], [4.01, 5.44, 13.37], [1.71, 3.88, 13.32], [4.65, 2.55, 13.35], [2.22, 1.1, 13.05], [2.64, 6.12, 15.73], [5.62, 4.72, 15.73], [3.21, 3.31, 15.71], [0.79, 1.89, 15.64], [3.7, 0.49, 15.64], [4.18, 5.46, 18.07], [1.74, 4.06, 18.06], [4.73, 2.65, 18.04], [2.29, 1.24, 18.04], [-0.16, -0.15, 18.06], [-0.65, 3.54, 0.43], [-1.98, 5.89, 0.42], [-4.68, 1.2, 0.44], [0.74, 5.85, 0.43], [-1.95, 1.18, 0.45], [-3.34, 3.52, 0.42], [-4.68, 2.77, 2.54], [-0.61, 5.11, 2.54], [-3.31, 0.42, 2.54], [-3.31, 5.1, 2.54], [-0.6, 0.41, 2.54], [-1.97, 2.76, 2.54], [-0.6, 3.56, 4.7], [-1.95, 5.9, 4.69], [-4.65, 1.22, 4.68], [0.76, 5.9, 4.69], [-1.95, 1.22, 4.69], [-3.3, 3.56, 4.69], [-4.64, 2.79, 6.84], [-0.58, 5.13, 6.83], [-3.28, 0.44, 6.83], [-3.28, 5.14, 6.85], [-0.59, 0.45, 6.83], [-1.94, 2.8, 6.84], [-0.6, 3.58, 8.95], [-1.89, 5.94, 8.93], [-4.62, 1.23, 8.93], [0.78, 5.94, 8.95], [-1.95, 1.25, 8.94], [-3.29, 3.62, 8.94], [-4.61, 2.75, 11.08], [0.8, 2.77, 11.02], [-3.29, 0.38, 11.05], [-0.59, 0.63, 11.1], [-1.98, 2.87, 11.14], [4.76, 3.54, 0.43], [3.43, 5.89, 0.43], [0.73, 1.2, 0.43], [6.14, 5.85, 0.43], [3.46, 1.18, 0.45], [2.06, 3.52, 0.42], [0.73, 2.77, 2.54], [4.8, 5.11, 2.54], [2.1, 0.42, 2.55], [2.1, 5.1, 2.54], [4.8, 0.41, 2.54], [3.44, 2.76, 2.54], [4.81, 3.56, 4.7], [3.46, 5.9, 4.69], [0.75, 1.22, 4.69], [6.17, 5.9, 4.69], [3.46, 1.22, 4.68], [2.1, 3.56, 4.71], [0.76, 2.78, 6.84], [4.84, 5.13, 6.84], [2.12, 0.45, 6.82], [2.12, 5.14, 6.84], [4.82, 0.46, 6.84], [3.48, 2.79, 6.84], [4.85, 3.57, 8.95], [3.52, 5.9, 8.92], [0.8, 1.21, 8.94], [6.22, 5.95, 8.94], [3.43, 1.23, 8.95], [2.13, 3.59, 8.94], [5.02, 5.09, 11.13], [3.64, -1.95, 11.13], [2.19, 5.19, 11.07], [4.81, 0.57, 11.05], [3.44, 2.83, 11.09], [-3.13, 5.39, 11.13]], "top_of_the_easiest_route_A": [[0.28, 4.83, 20.45], [-2.08, 3.42, 20.44], [-4.49, 1.96, 20.4], [-1.67, 0.65, 20.43], [-2.71, 6.16, 20.43], [5.69, 4.83, 20.45], [3.33, 3.42, 20.44], [0.92, 1.96, 20.4], [3.74, 0.65, 20.43], [2.7, 6.16, 20.43], [-5.34, 2.44, 22.7], [-1.22, 4.78, 22.73], [-3.85, 0.14, 22.74], [-3.85, 4.68, 22.71], [-1.08, -0.02, 22.76], [-2.58, 2.34, 22.74], [0.06, 2.44, 22.7], [4.19, 4.78, 22.73], [1.56, 0.14, 22.74], [1.56, 4.68, 22.71], [4.32, -0.02, 22.76], [2.82, 2.34, 22.74], [-5.3, -0.23, 13.33], [-1.19, 5.57, 13.42], [-3.52, 3.97, 13.39], [-0.55, 2.75, 13.41], [-2.84, 1.16, 13.36], [-2.6, 6.18, 15.77], [0.39, 4.79, 15.72], [-2.05, 3.38, 15.75], [-4.46, 1.96, 15.69], [-1.48, 0.58, 15.76], [-1.13, 5.49, 18.08], [-3.6, 4.1, 18.06], [-0.59, 2.7, 18.07], [-3.04, 1.28, 18.06], [-5.47, -0.12, 18.06], [0.09, -0.16, 13.48], [4.5, 5.34, 12.52], [1.94, 4.05, 13.33], [4.88, 2.56, 13.36], [2.48, 1.32, 13.4], [2.88, 6.15, 15.62], [5.74, 4.77, 15.65], [3.36, 3.32, 15.7], [0.92, 2.0, 15.75], [3.93, 0.55, 15.75], [4.27, 5.48, 18.04], [1.83, 4.11, 18.06], [4.83, 2.68, 18.03], [2.38, 1.28, 18.08], [-0.09, -0.12, 18.08], [-0.69, 3.54, 0.43], [-2.02, 5.88, 0.42], [-4.71, 1.2, 0.43], [0.7, 5.85, 0.43], [-1.99, 1.17, 0.45], [-3.38, 3.51, 0.41], [-4.74, 2.76, 2.55], [-0.69, 5.09, 2.53], [-3.38, 0.42, 2.55], [-3.38, 5.09, 2.53], [-0.67, 0.4, 2.54], [-2.04, 2.75, 2.53], [-0.7, 3.54, 4.7], [-2.05, 5.88, 4.69], [-4.76, 1.2, 4.68], [0.64, 5.89, 4.67], [-2.04, 1.2, 4.69], [-3.4, 3.55, 4.69], [-4.76, 2.78, 6.82], [-0.71, 5.11, 6.83], [-3.42, 0.45, 6.79], [-3.44, 5.13, 6.84], [-0.73, 0.39, 6.84], [-2.07, 2.77, 6.84], [-0.71, 3.55, 8.94], [-2.05, 5.88, 8.94], [-4.8, 1.24, 8.92], [0.61, 5.93, 8.9], [-2.07, 1.24, 8.98], [-3.42, 3.59, 8.93], [-0.54, 5.12, 11.06], [-3.39, 0.36, 11.0], [-3.36, 5.25, 11.22], [-0.73, 0.69, 11.33], [-2.07, 2.9, 11.16], [4.72, 3.54, 0.42], [3.39, 5.88, 0.42], [0.7, 1.19, 0.43], [6.1, 5.85, 0.44], [3.42, 1.17, 0.45], [2.02, 3.51, 0.42], [0.66, 2.76, 2.53], [4.73, 5.1, 2.53], [2.03, 0.41, 2.55], [2.03, 5.09, 2.53], [4.74, 0.4, 2.53], [3.37, 2.75, 2.53], [4.7, 3.55, 4.68], [3.36, 5.88, 4.68], [0.65, 1.19, 4.69], [6.06, 5.88, 4.7], [3.35, 1.19, 4.68], [2.0, 3.53, 4.67], [0.64, 2.75, 6.84], [4.72, 5.12, 6.81], [1.99, 0.42, 6.85], [1.96, 5.09, 6.79], [4.69, 0.44, 6.8], [3.33, 2.77, 6.81], [4.68, 3.52, 8.86], [3.26, 5.92, 8.78], [0.61, 1.18, 8.96], [3.33, 1.26, 8.95], [1.98, 3.54, 8.92], [0.7, 2.79, 11.08], [5.33, 5.61, 10.04], [1.97, 0.41, 11.1], [2.06, 5.2, 10.99], [4.67, 0.53, 11.1], [3.4, 2.91, 11.17], [-4.72, 2.88, 11.05]]}, "notes_on_the_results": {"doubts": ["For Cu in place of Ru, with one Ru vacancy, at the interface: the host can rebuild around it into a structure that is 0.75 eV lower in r²SCAN, at the relaxations' settings. That was set aside, so its forms here are only metastable, and a route through rebuilt ones might have a lower top.", "For Cu as an interstitial, or on a site beside an interstitial Ru atom, at the interface: the host can rebuild around it into a structure that is 1.41 eV lower in r²SCAN, at the relaxations' settings. That was set aside, so its forms here are only metastable, and a route through rebuilt ones might have a lower top.", "For Cu as an interstitial, or on a site beside an interstitial Ru atom, at the interface: its highest hop along [01-10] moves 4 atoms at once, by 6.7 Å in all, in a cell only 8.1 Å wide, so its barrier may depend on that width."]}, "run_times": ["search for forms and paths on the learned potential PET-MAD, 29 runs (95 to 125 atoms): 2 to 3,589 s each on 8 vCPUs (AMD EPYC, Intel Xeon).", "search for forms and paths on the learned potential PET-MAD, 2 runs (123 to 125 atoms): 2,525 to 4,211 s each on 16 vCPUs (AMD EPYC, Intel Xeon).", "force constants on the learned potential PET-MAD, from which DFT's optimiser starts, 28 runs (123 to 125 atoms): 36 to 187 s each on 8 vCPUs (AMD EPYC, Intel Xeon).", "r²SCAN relaxations of forms, paths and saddles in the DFT code, 37 runs (123 to 125 atoms): 12 to 277 s each on one H100.", "r²SCAN single point, with a search for lower electronic states, in the DFT code, 19 runs (123 to 125 atoms): 47 to 70 s each on one H100.", "PBEsol stresses of the perfect crystal, for its lattice, in the DFT code (2 atoms): 13 s on 16 vCPUs (AMD EPYC).", "PBEsol single point, with a search for lower electronic states, in the DFT code, 8 runs (123 to 125 atoms): 24 to 32 s each on one H100.", "RPBE stresses of the perfect crystal, for its lattice, in the DFT code (2 atoms): 13 s on 16 vCPUs (AMD EPYC).", "RPBE single point, with a search for lower electronic states, in the DFT code, 9 runs (123 to 125 atoms): 24 to 32 s each on one H100.", "r²SCAN single point, with a search for lower electronic states, in the DFT code (124 atoms): 48 s on one H200.", "PBEsol single point, with a search for lower electronic states, in the DFT code (124 atoms): 27 s on one H200.", "r²SCAN relaxations of forms, paths and saddles in the DFT code, 6 runs (95 to 96 atoms): 133 to 726 s each on 8 vCPUs (AMD EPYC).", "r²SCAN single point, with a search for lower electronic states, in the DFT code, 6 runs (95 to 96 atoms): 554 to 676 s each on 8 vCPUs (AMD EPYC).", "PBEsol single point, with a search for lower electronic states, in the DFT code, 5 runs (95 to 96 atoms): 238 to 297 s each on 8 vCPUs (AMD EPYC).", "RPBE single point, with a search for lower electronic states, in the DFT code, 5 runs (95 to 96 atoms): 251 to 352 s each on 8 vCPUs (AMD EPYC)."]}